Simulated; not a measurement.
{"formula": "Sr3Ni2Si3", "space_group": "Cmcm", "property": "plasma frequency and Fermi velocity", "method": {"name": "r²SCAN", "program": "The DFT code and BoltzTraP2 26.3.1", "known_error": "In our tests on 28 metals, its plasma frequencies missed the measured ones by 13% in the median and were mostly too high, most of all in the magnets Fe and FeSn, at 1.7 and 2.6 times the measured."}, "notes": ["BoltzTraP2 interpolated the bands from 1877 irreducible k-points. The sums over the Fermi surface are at 300 K, without spin–orbit coupling. The plasma frequency is Drude's, unscreened. All electrons are taken to have one mean free path λ, which isn't calculated. Correlations that make electrons heavier are left out."], "caution": "The crystal's structure or ground state is in some doubt; see the notes after the results.", "structure": {"cell": {"a": 4.082, "b": 11.495, "c": 15.044}, "sites": [["Sr", "4c", 0, 0.1506, 0.25], ["Sr", "8f", 0, 0.4486, 0.1056], ["Ni", "8f", 0, 0.2539, 0.6068], ["Si", "4c", 0, 0.8448, 0.25], ["Si", "8f", 0, 0.191, 0.0386]], "relaxed_in": "r²SCAN", "starting_structure": "a guess, made by putting other elements into a known structure and scaling its cell"}, "values": {"plasma_frequency_eV": 3.08, "rms_fermi_velocity_1e5_m_per_s": 3.76, "resistivity_times_mean_free_path_1e-16_ohm_m2": 21.3, "lowest_plasma_frequency_eV": 1.51, "highest_plasma_frequency_eV": 4.15, "resistivity_times_mean_free_path_along_best_axis_1e-16_ohm_m2": 11.9, "resistivity_times_mean_free_path_along_worst_axis_1e-16_ohm_m2": 68.4}, "ground_state": {"method": "r²SCAN", "program": "dft", "energy_above_hull_meV_per_atom": 129, "magnetic_order": "none"}, "notes_on_the_results": {"notes": ["The plasma frequency is 4.15 eV along a, 3.00 along c and 1.51 along b, with a root mean square of 3.08. On their own k-mesh, these sums have 0.57 states per eV and atom at the Fermi level.", "The resistivity times λ is 11.9 × 10⁻¹⁶ Ω m² along a, 24.0 along c and 68.4 along b, with a harmonic mean of 21.3.", "The remaining notes are on the crystal's structure and ground state.", "The crystal's relaxation moved far from the starting structure."]}, "run_times": {"this_property": ["r²SCAN single point with band energies, 10 runs (16 atoms, 180 k-points): from 14 s (bands at 50 k-points) to 75 s (bands at 320 k-points) on 16 vCPUs (AMD EPYC), summing to 6.7 min.", "BoltzTraP2, band interpolation and Boltzmann transport, 5 runs (16 atoms): from 3 s (11 bands, 50 irreducible k-points) to 23 s (11 bands, 1,877 irreducible k-points) on 4 vCPUs (AMD EPYC), summing to 43 s.", "Together these used 1.8 vCPU-hours."]}}